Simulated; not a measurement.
{"material": "R-3m GeSb₂Te₄(0001) on Fm-3m KF(100)", "family": "junctions of semiconductors and insulators", "design": {"substrate": "KF", "film": "GeSb2Te4", "fit": 1}, "method": "One abrupt interface between two stoichiometric slabs in vacuum, at 0 K, with the film strained to the substrate. Indices are on the axes of each space group's standard setting. Each crystal was relaxed beforehand in r²SCAN+rVV10 in VASP. The learned potential PET-MAD ranked its faces and endings, and with D3 chose the arrangement, and but for magnetic metals and some other magnets set the film's thinning and inner displacements and each slab's far face, which DFT holds as they are. r²SCAN+rVV10 in our DFT code (PAW, 480 eV, dipole correction) relaxed up to 6 Å on each side of the interface, and the same atoms of each slab alone, for up to three pairs of endings. The values are those of the pair with the highest work of separation less the cost of its two cuts, which is the potential's less what the bare slabs gain in DFT. Band edges are those of the unstrained bulk crystals in HSE06, plus any spin–orbit shift, lined up by the atoms' potentials in each slab's middle, and followed to the interface along any field there. The spin–orbit shifts of GeSb₂Te₄ are HSE06's own, on that build. They're how far the whole zone's edges move, against the mean potential, when the coupling is turned on.", "check_against_measurements": {"summary": "The valence offsets were compared with published measurements on 103 pairs, whatever face was measured, and the conduction offsets on 40, many of them derived from measured gaps. They were 0.91 and 0.93 eV off (root mean square). Half of the valence offsets were within 0.38 eV, but 19 missed by over 1 eV, and the worst by 3.9 eV. Sorted afterwards, those with a face that is said to be made neutral by a partly filled plane, or with a warning of a field, did no better than predicting no change, and those with a gap of over 6 eV were about 1.2 eV off. The work and the dipole are unchecked. About a fifth of the library was added after this comparison: most of its magnets, ordered alloys and semimetals, every crystal of over 24 atoms, and those with Pr, Nd or a noble gas.", "properties": {"valence offset": {"bar": "missed, with a mean error in a change of 0.92 eV, against a bar of 0.35 and 1.76 for predicting no change", "least_change_taken_as_resolved": "0.95 eV"}, "conduction offset": {"bar": "missed, with a mean error in a change of 0.70 eV, against a bar of 0.35 and 1.42 for predicting no change", "least_change_taken_as_resolved": "0.95 eV"}}}, "known_limit": "Our DFT code often warns that a k-mesh, which is shifted off Γ, lacks the crystal's symmetry. For 107 bulk crystals with that warning, the HSE06 gaps were within 0.1 eV of VASP's. Its effect on the slabs is untested.", "warnings": ["GeSb₂Te₄ is a small ordered cell, which stands for a crystal whose mixed atoms are usually disordered. Its gap and band edges may differ from a random one's by a few tenths of an eV.", "Nothing tests how far the two crystals would react in time, or whether this interface could be grown. Other faces, endings or oxygen contents can give very different values."], "caution": "Some of these results are doubtful; see the notes after them.", "substrate": {"formula": "KF", "space_group": "Fm-3m", "lattice_lengths_A": [5.277, 5.277, 5.277], "face": "(100)", "cells_in_the_ending": 1, "outer_planes_before_relaxing": "KF, KF at 2.6 Å", "on_the_relaxed_bare_face": "each element's outermost atom lies at a depth of 0.0 Å for K and 0.0 Å for F", "hse06_gap_eV": 8.4, "r2scan_rvv10_gap_without_spin_orbit_coupling_eV": 6.93, "spin_orbit_coupling_included": false, "bare_ionisation_energy_eV": 7.7, "bare_electron_affinity_eV": -0.7}, "film": {"formula": "GeSb2Te4", "space_group": "R-3m", "lattice_lengths_A": [4.26, 4.26, 41.25], "face": "(0001)", "cells_in_the_ending": 1, "outer_planes_before_relaxing": "Te, Sb at 1.7 Å", "on_the_relaxed_bare_face": "each element's outermost atom lies at a depth of 0.0 Å for Te, 1.7 Å for Sb and 5.3 Å for Ge", "note": "The lattice lengths are the unstrained crystal's, and the bare levels the strained film's.", "hse06_gap_eV": 0.12, "r2scan_rvv10_gap_without_spin_orbit_coupling_eV": 0.31, "spin_orbit_coupling_included": true, "bare_ionisation_energy_eV": 4.62, "bare_electron_affinity_eV": 4.49}, "fit": "7 cells of GeSb₂Te₄(0001) on 8 of KF(100), with [10-10] along [011], in 111.4 Å² and 210 atoms; the film is strained by +1.1% and +0.1% in the plane and −0.6% along its normal", "values": {"valence_offset_eV": 3.49, "conduction_offset_eV": -4.78, "work_of_separation_J_per_m2": 0.17, "shortest_distance_across_A": 3.62, "interface_dipole_eV": 0.41, "alignment": "straddling (type I), with the lower conduction edge in GeSb₂Te₄ and the higher valence edge in GeSb₂Te₄"}, "standard_errors": {}, "definitions": {"valence_offset_eV": "The film's valence edge less the substrate's.", "conduction_offset_eV": "The film's conduction edge less the substrate's.", "work_of_separation_J_per_m2": "The energy to part the interface into two relaxed slabs, with the film still strained.", "shortest_distance_across_A": "The shortest distance between an atom of the substrate and one of the film.", "interface_dipole_eV": "How far joining raises the film's levels against the substrate's, from where a common vacuum level puts them."}, "search": ["the learned potential PET-MAD, with D3's dispersion, relaxed 32 placings, and has a work of separation of 0.26 J/m² for this one", "KF ends, before relaxing and in one cell of its face, in KF, KF at 2.6 Å", "GeSb₂Te₄ ends, before relaxing and in one cell of its face, in Te, Sb at 1.7 Å"], "other_endings": [], "bonding": "shortest distance across 3.62 Å (Te–K, the film's atom first); contacts within 1.17 times their covalent radii and 0.7 Å of both atoms' shortest: Te–K 7.2 per nm² at 3.62–3.99 Å", "structure": {"cell_A": [[-7.462, 0.0, 0.0], [-3.731, -14.924, 0.0], [0.0, 0.0, 57.6]], "symbols": "K F K F K F K F K F K F K F K F K F K F K F K F K F K F K F K F K F K F K F K F K F K F K F K F K F K F K F K F K F K F K F K F K F K F K F K F K F K F K F K F K F K F K F K F K F K F K F K F K F K F K F K F K F K F K F K F Te Sb Te Ge Te Sb Te Te Sb Te Ge Te Sb Te Te Sb Te Ge Te Sb Te Te Sb Te Ge Te Sb Te Te Sb Te Ge Te Sb Te Te Sb Te Ge Te Sb Te Te Sb Te Ge Te Sb Te Te Sb Te Ge Te Sb Te Te Sb Te Ge Te Sb Te Te Sb Te Ge Te Sb Te Te Sb Te Ge Te Sb Te Te Sb Te Ge Te Sb Te Te Sb Te Ge Te Sb Te Te Sb Te Ge Te Sb Te", "substrate_atoms": 112, "positions_from_the_learned_potential_A": [[-7.46, -11.19, 6.94], [-5.6, -9.33, 6.96], [-5.59, -9.32, 9.58], [-7.46, -11.19, 9.57], [-7.46, -11.19, 12.23], [-5.6, -9.33, 12.23], [-5.6, -9.33, 14.87], [-7.46, -11.19, 14.87], [-7.46, -11.19, 17.5], [-5.6, -9.33, 17.5], [-5.59, -9.33, 20.16], [-7.47, -11.19, 20.14], [-7.46, -11.19, 22.78], [-5.6, -9.33, 22.75], [-7.46, -7.46, 6.94], [-5.6, -5.6, 6.96], [-5.59, -5.59, 9.58], [-7.46, -7.46, 9.57], [-7.46, -7.46, 12.23], [-5.6, -5.6, 12.23], [-5.6, -5.6, 14.87], [-7.46, -7.46, 14.87], [-7.46, -7.46, 17.5], [-5.6, -5.6, 17.5], [-5.59, -5.6, 20.16], [-7.47, -7.46, 20.14], [-7.47, -7.47, 22.78], [-5.6, -5.6, 22.75], [-7.46, -3.73, 6.94], [-5.6, -1.87, 6.96], [-5.59, -1.86, 9.58], [-7.46, -3.73, 9.57], [-7.46, -3.73, 12.23], [-5.6, -1.87, 12.23], [-5.6, -1.87, 14.87], [-7.46, -3.73, 14.87], [-7.46, -3.73, 17.5], [-5.6, -1.87, 17.5], [-5.6, -1.87, 20.15], [-7.47, -3.73, 20.14], [-7.47, -3.74, 22.8], [-5.6, -1.88, 22.75], [-3.73, -11.19, 6.94], [-9.33, -9.33, 6.96], [-9.32, -9.32, 9.58], [-3.73, -11.19, 9.57], [-3.73, -11.19, 12.23], [-9.33, -9.33, 12.23], [-9.33, -9.33, 14.87], [-3.73, -11.19, 14.87], [-3.73, -11.19, 17.5], [-9.33, -9.33, 17.5], [-9.34, -9.33, 20.17], [-3.74, -11.19, 20.16], [-3.74, -11.2, 22.86], [-9.33, -9.33, 22.77], [-3.73, -7.46, 6.94], [-1.87, -5.6, 6.96], [-1.86, -5.59, 9.58], [-3.73, -7.46, 9.57], [-3.73, -7.46, 12.23], [-1.87, -5.6, 12.23], [-1.87, -5.6, 14.87], [-3.73, -7.46, 14.87], [-3.73, -7.46, 17.5], [-1.87, -5.6, 17.5], [-1.87, -5.6, 20.16], [-3.74, -7.46, 20.16], [-3.74, -7.46, 22.87], [-1.87, -5.6, 22.76], [-3.73, -3.73, 6.94], [-1.87, -1.87, 6.96], [-1.86, -1.86, 9.58], [-3.73, -3.73, 9.57], [-3.73, -3.73, 12.23], [-1.87, -1.87, 12.23], [-1.87, -1.87, 14.87], [-3.73, -3.73, 14.87], [-3.73, -3.73, 17.5], [-1.87, -1.87, 17.5], [-1.87, -1.86, 20.15], [-3.73, -3.73, 20.15], [-3.73, -3.73, 22.82], [-1.87, -1.86, 22.75], [-3.73, -0.0, 6.94], [-5.6, -13.06, 6.96], [-5.59, -13.05, 9.58], [-7.46, -14.92, 9.57], [-3.73, 0.0, 12.23], [-5.6, -13.06, 12.23], [-5.6, -13.06, 14.87], [-3.73, 0.0, 14.87], [-3.73, 0.0, 17.5], [-5.6, -13.06, 17.5], [-5.6, -13.06, 20.16], [-7.47, -14.92, 20.14], [-7.47, -14.92, 22.8], [-5.6, -13.06, 22.75], [-7.46, -0.0, 6.94], [-9.33, -13.06, 6.96], [-9.32, -13.05, 9.58], [-11.19, -14.92, 9.57], [0.0, 0.0, 12.23], [-9.33, -13.06, 12.23], [-9.33, -13.06, 14.87], [0.0, 0.0, 14.87], [0.0, 0.0, 17.5], [-9.33, -13.06, 17.5], [-9.33, -13.05, 20.15], [-3.74, -14.92, 20.15], [-7.46, -0.01, 22.82], [-9.33, -13.07, 22.75], [-1.74, -0.86, 50.66], [-7.95, -2.99, 48.98], [-6.7, -0.86, 46.98], [-1.72, -0.86, 45.33], [-7.93, -2.99, 43.65], [-2.95, -2.99, 41.66], [-1.71, -0.86, 39.97], [-7.95, -2.99, 37.03], [-6.7, -0.86, 35.34], [-1.72, -0.86, 33.34], [-7.94, -2.99, 31.66], [-2.94, -2.98, 30.02], [-1.71, -0.84, 28.02], [-7.91, -2.99, 26.36], [-5.47, -2.99, 50.66], [-4.22, -5.12, 48.98], [-2.97, -2.99, 46.98], [-5.45, -2.99, 45.33], [-4.2, -5.12, 43.65], [-6.68, -5.12, 41.66], [-5.44, -2.99, 39.97], [-4.22, -5.12, 37.03], [-2.97, -2.99, 35.34], [-5.45, -2.99, 33.34], [-4.21, -5.12, 31.66], [-6.67, -5.12, 30.01], [-5.44, -3.0, 28.02], [-4.16, -5.12, 26.33], [-5.47, -7.25, 50.66], [-4.22, -9.39, 48.98], [-2.97, -7.25, 46.98], [-5.45, -7.25, 45.33], [-4.2, -9.39, 43.65], [-6.68, -9.38, 41.66], [-5.44, -7.25, 39.97], [-4.22, -9.39, 37.03], [-2.97, -7.25, 35.34], [-5.45, -7.25, 33.34], [-4.21, -9.39, 31.66], [-6.67, -9.38, 30.01], [-5.44, -7.26, 28.02], [-4.17, -9.38, 26.32], [-1.74, -5.12, 50.66], [-7.95, -7.25, 48.98], [-6.7, -5.12, 46.98], [-1.72, -5.12, 45.33], [-7.93, -7.25, 43.65], [-2.95, -7.25, 41.66], [-1.71, -5.12, 39.97], [-7.95, -7.25, 37.03], [-6.7, -5.12, 35.34], [-1.72, -5.12, 33.34], [-7.94, -7.25, 31.66], [-2.95, -7.25, 30.03], [-1.71, -5.11, 28.02], [-7.91, -7.26, 26.36], [-5.47, -11.52, 50.66], [-4.22, -13.65, 48.98], [-2.97, -11.52, 46.98], [-5.45, -11.52, 45.33], [-4.2, -13.65, 43.65], [-6.68, -13.65, 41.66], [-5.44, -11.52, 39.97], [-4.22, -13.65, 37.03], [-2.97, -11.52, 35.34], [-5.45, -11.52, 33.34], [-4.21, -13.65, 31.66], [-6.67, -13.64, 30.01], [-5.44, -11.51, 28.02], [-4.17, -13.64, 26.33], [-9.21, -9.39, 50.66], [-7.95, -11.52, 48.98], [-6.7, -9.38, 46.98], [-9.18, -9.39, 45.33], [-7.93, -11.52, 43.65], [-2.95, -11.52, 41.66], [-9.17, -9.39, 39.97], [-7.95, -11.52, 37.03], [-6.7, -9.39, 35.34], [-9.19, -9.39, 33.34], [-7.94, -11.52, 31.66], [-2.95, -11.52, 30.03], [-9.18, -9.38, 28.02], [-7.91, -11.51, 26.36], [-9.21, -13.65, 50.66], [-4.22, -0.86, 48.98], [-6.7, -13.65, 46.98], [-9.18, -13.65, 45.33], [-4.2, -0.86, 43.65], [-6.68, -0.86, 41.66], [-9.17, -13.65, 39.97], [-4.22, -0.86, 37.03], [-6.7, -13.65, 35.34], [-9.19, -13.65, 33.34], [-4.21, -0.86, 31.66], [-6.68, -0.86, 30.02], [-9.18, -13.66, 28.02], [-4.17, -0.86, 26.35]], "relaxed_positions_A": [[-7.46, -11.19, 6.94], [-5.6, -9.33, 6.96], [-5.59, -9.32, 9.58], [-7.46, -11.19, 9.57], [-7.46, -11.19, 12.23], [-5.6, -9.33, 12.23], [-5.6, -9.33, 14.87], [-7.46, -11.19, 14.87], [-7.46, -11.19, 17.5], [-5.6, -9.33, 17.5], [-5.59, -9.33, 20.15], [-7.46, -11.19, 20.15], [-7.45, -11.19, 22.75], [-5.59, -9.33, 22.79], [-7.46, -7.46, 6.94], [-5.6, -5.6, 6.96], [-5.59, -5.59, 9.58], [-7.46, -7.46, 9.57], [-7.46, -7.46, 12.23], [-5.6, -5.6, 12.23], [-5.6, -5.6, 14.87], [-7.46, -7.46, 14.87], [-7.46, -7.46, 17.5], [-5.6, -5.6, 17.5], [-5.59, -5.6, 20.15], [-7.46, -7.46, 20.15], [-7.46, -7.47, 22.74], [-5.59, -5.6, 22.79], [-7.46, -3.73, 6.94], [-5.6, -1.87, 6.96], [-5.59, -1.86, 9.58], [-7.46, -3.73, 9.57], [-7.46, -3.73, 12.23], [-5.6, -1.87, 12.23], [-5.6, -1.87, 14.87], [-7.46, -3.73, 14.87], [-7.46, -3.73, 17.5], [-5.6, -1.87, 17.5], [-5.6, -1.87, 20.14], [-7.46, -3.73, 20.16], [-7.46, -3.75, 22.76], [-5.59, -1.87, 22.78], [-3.73, -11.19, 6.94], [-9.33, -9.33, 6.96], [-9.32, -9.32, 9.58], [-3.73, -11.19, 9.57], [-3.73, -11.19, 12.23], [-9.33, -9.33, 12.23], [-9.33, -9.33, 14.87], [-3.73, -11.19, 14.87], [-3.73, -11.19, 17.5], [-9.33, -9.33, 17.5], [-9.34, -9.33, 20.15], [-3.73, -11.2, 20.18], [-3.73, -11.2, 22.82], [-9.33, -9.33, 22.79], [-3.73, -7.46, 6.94], [-1.87, -5.6, 6.96], [-1.86, -5.59, 9.58], [-3.73, -7.46, 9.57], [-3.73, -7.46, 12.23], [-1.87, -5.6, 12.23], [-1.87, -5.6, 14.87], [-3.73, -7.46, 14.87], [-3.73, -7.46, 17.5], [-1.87, -5.6, 17.5], [-1.87, -5.6, 20.15], [-3.73, -7.46, 20.18], [-3.73, -7.46, 22.83], [-1.86, -5.6, 22.79], [-3.73, -3.73, 6.94], [-1.87, -1.87, 6.96], [-1.86, -1.86, 9.58], [-3.73, -3.73, 9.57], [-3.73, -3.73, 12.23], [-1.87, -1.87, 12.23], [-1.87, -1.87, 14.87], [-3.73, -3.73, 14.87], [-3.73, -3.73, 17.5], [-1.87, -1.87, 17.5], [-1.87, -1.86, 20.14], [-3.73, -3.73, 20.17], [-3.72, -3.72, 22.8], [-1.86, -1.87, 22.79], [-3.73, -0.0, 6.94], [-5.6, -13.06, 6.96], [-5.59, -13.05, 9.58], [-7.46, -14.92, 9.57], [-3.73, 0.0, 12.23], [-5.6, -13.06, 12.23], [-5.6, -13.06, 14.87], [-3.73, 0.0, 14.87], [-3.73, 0.0, 17.5], [-5.6, -13.06, 17.5], [-5.59, -13.06, 20.14], [-7.46, -14.92, 20.16], [-7.46, -14.92, 22.77], [-5.59, -13.06, 22.79], [-7.46, -0.0, 6.94], [-9.33, -13.06, 6.96], [-9.32, -13.05, 9.58], [-11.19, -14.92, 9.57], [0.0, 0.0, 12.23], [-9.33, -13.06, 12.23], [-9.33, -13.06, 14.87], [0.0, 0.0, 14.87], [0.0, 0.0, 17.5], [-9.33, -13.06, 17.5], [-9.33, -13.06, 20.14], [-3.73, -14.93, 20.17], [-7.45, -0.01, 22.79], [-9.32, -13.06, 22.79], [-1.74, -0.86, 50.67], [-7.95, -2.99, 48.98], [-6.69, -0.85, 46.98], [-1.71, -0.86, 45.34], [-7.92, -2.99, 43.66], [-2.94, -2.99, 41.66], [-1.7, -0.86, 39.97], [-7.94, -2.99, 37.03], [-6.7, -0.86, 35.34], [-1.72, -0.86, 33.34], [-7.93, -2.99, 31.67], [-2.95, -2.98, 30.0], [-1.72, -0.84, 27.99], [-7.93, -2.98, 26.32], [-5.47, -2.99, 50.67], [-4.22, -5.12, 48.98], [-2.96, -2.99, 46.98], [-5.44, -2.99, 45.34], [-4.19, -5.12, 43.66], [-6.68, -5.12, 41.66], [-5.43, -2.99, 39.97], [-4.21, -5.12, 37.03], [-2.96, -2.99, 35.34], [-5.45, -2.99, 33.34], [-4.2, -5.12, 31.67], [-6.68, -5.12, 29.99], [-5.44, -3.0, 27.99], [-4.19, -5.13, 26.3], [-5.47, -7.25, 50.67], [-4.22, -9.38, 48.98], [-2.96, -7.25, 46.98], [-5.44, -7.25, 45.34], [-4.19, -9.38, 43.66], [-6.68, -9.38, 41.66], [-5.43, -7.25, 39.97], [-4.21, -9.38, 37.03], [-2.96, -7.25, 35.34], [-5.45, -7.25, 33.34], [-4.2, -9.38, 31.67], [-6.68, -9.38, 29.99], [-5.44, -7.26, 28.0], [-4.19, -9.38, 26.29], [-1.74, -5.12, 50.67], [-7.95, -7.25, 48.98], [-6.69, -5.12, 46.98], [-1.71, -5.12, 45.34], [-7.92, -7.25, 43.66], [-2.94, -7.25, 41.66], [-1.7, -5.12, 39.97], [-7.94, -7.25, 37.03], [-6.7, -5.12, 35.34], [-1.72, -5.12, 33.34], [-7.93, -7.25, 31.67], [-2.95, -7.25, 30.0], [-1.72, -5.11, 27.99], [-7.93, -7.25, 26.33], [-5.47, -11.52, 50.67], [-4.22, -13.65, 48.98], [-2.96, -11.51, 46.98], [-5.44, -11.52, 45.34], [-4.19, -13.65, 43.66], [-6.68, -13.65, 41.66], [-5.43, -11.52, 39.97], [-4.21, -13.65, 37.03], [-2.96, -11.52, 35.34], [-5.45, -11.52, 33.34], [-4.2, -13.65, 31.67], [-6.68, -13.64, 29.99], [-5.44, -11.51, 28.0], [-4.19, -13.64, 26.3], [-9.2, -9.38, 50.67], [-7.95, -11.52, 48.98], [-6.69, -9.38, 46.98], [-9.17, -9.38, 45.34], [-7.92, -11.52, 43.66], [-2.94, -11.51, 41.66], [-9.16, -9.38, 39.97], [-7.94, -11.52, 37.03], [-6.7, -9.38, 35.34], [-9.18, -9.38, 33.34], [-7.93, -11.52, 31.67], [-2.95, -11.52, 30.0], [-9.18, -9.38, 27.99], [-7.93, -11.52, 26.33], [-9.2, -13.65, 50.67], [-4.22, -0.86, 48.98], [-6.69, -13.65, 46.98], [-9.17, -13.65, 45.34], [-4.19, -0.86, 43.66], [-6.68, -0.85, 41.66], [-9.16, -13.65, 39.97], [-4.21, -0.86, 37.03], [-6.7, -13.65, 35.34], [-9.18, -13.65, 33.34], [-4.2, -0.86, 31.67], [-6.68, -0.86, 30.0], [-9.18, -13.66, 27.99], [-4.2, -0.87, 26.31]], "largest_force_eV_per_A": 0.059}, "notes_on_the_results": {"warnings": ["Spin–orbit coupling may close or invert GeSb₂Te₄'s gap, so its edges may be out by a few tenths of an eV.", "The comparison with measurements had no search of the whole zone, and took every spin–orbit shift from r²SCAN, so it doesn't test how the edges of GeSb₂Te₄ are found here."]}, "run_times": ["structure search with the learned potential PET-MAD and D3 (210 atoms): 223 s on 16 vCPUs (AMD EPYC).", "r²SCAN+rVV10 potentials and edges of a bulk crystal in our DFT code, 2 runs (2 to 7 atoms): 5 to 18 s each on 16 vCPUs (AMD EPYC, Intel Xeon).", "HSE06 band edges of a bulk crystal in our DFT code, 2 runs (2 to 7 atoms): 5 to 31 s each on 16 vCPUs (AMD EPYC).", "r²SCAN+rVV10 relaxation of a slab in our DFT code, 3 runs (98 to 210 atoms): 40 to 593 s each on 16 vCPUs (AMD EPYC).", "r²SCAN+rVV10 single point of a slab in our DFT code, 3 runs (98 to 210 atoms): 135 to 791 s each on 16 vCPUs (Intel Xeon).", "HSE06 band edges of KF, at listed points and over the zone, in our DFT code (2 atoms): 8 s on 16 vCPUs (Intel Xeon).", "HSE06 band edges of GeSb₂Te₄, at listed points and over the zone, in our DFT code (7 atoms): 35 s on 16 vCPUs (Intel Xeon).", "HSE06 band edges of GeSb₂Te₄ over the zone, without and with spin–orbit coupling, each started from r²SCAN, in our DFT code (7 atoms): 131 s on 16 vCPUs (Intel Xeon)."]}